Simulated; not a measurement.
{"property": "binding of a point defect to a dislocation", "host": "Rh", "host_structure": "fcc", "dislocation": "1/2⟨110⟩ edge dislocation", "burgers_vector": "1/2⟨110⟩, 2.67 Å long", "line": "⟨112⟩", "glide_plane": "{111}", "defect": "Rh vacancy", "series": ["Substitutes for Rh, and its vacancy, at the 1/2⟨110⟩ edge dislocation in Rh, by defect", "Rh vacancy at the dislocations of Rh, by dislocation", "A vacancy at the 1/2⟨110⟩ edge dislocation in fcc elements, by host"], "definition": "The defect's energy in the perfect crystal less that at its best place found at the core, each over the same cell without it, so that a positive value means attraction. The defect is defined by the atoms added and removed, and may take any shape.", "cell": "A periodic cell of 744 atoms, 9.3 Å long along the line, has two straight dislocations of opposite sign. Each lies 24 Å from the nearest other, and the cell was strained to cancel its mean normal stresses across the line, which leaves shear stresses of up to 1.4 GPa. Like dislocations repeat every 42 Å on a glide plane, which makes a split or spread core narrower than a lone one. One dislocation takes the defect.", "method": "Plane-wave PAW DFT in our DFT code, at 0 K, with no vibrations or spin–orbit coupling. Every run has a cutoff of 330 eV (the middle of its fade, and below the program's default for many elements), with our DFT code's larger frozen core for Rh, and Gaussian smearing of 0.25 eV. PBEsol relaxed the structures, at its own lattice. The values in r²SCAN and RPBE are single points on those, scaled to each one's own volume. Each supercell's energy follows our DFT code's search for lower electronic states, magnetic ones included. The reference is a perfect supercell of 288 atoms with the same length along the line. Forces are under 0.02 eV/Å, with the atoms over 11 Å across the line from the defect held, on a 1×1×2 k-mesh that is shifted by a quarter step. Half-shifted meshes of 2×2×7 and 3×3×7 in the two cells, run from the same moments with no new search, change PBEsol's binding by -0.06 eV, which is added to each method's value. They also decide between places within 0.08 eV.", "search": "At the core the learned potential PET-MAD made 47 relaxations, from unlike sites and from random leaps. DFT relaxed 4 structures: the lowest of those and some sites picked for their strain or bonding. The perfect crystal was searched likewise, with 1 in DFT.", "known_errors": "This kind of calculation narrowly missed its check against measurements. r²SCAN gave 9 of 13 bindings within a factor of 1.5 (median error 18%), while H in Al, N in Fe, O in Ta and Ag in Al were 36 to 70% too weak. Differences between like cases had 13 of 16 signs right, but a median error of 53%, where 50% was allowed. That covers only the hosts Al, Fe, Ni, Cu, Ag, Ta and W. In a test with embedded-atom potentials, this cell bound a vacancy 16% more strongly in Al and 26% more strongly in Cu than a cell over twice as wide. In 5 DFT repeats, a line at least half as long again changed the binding by 0.015 eV (3%) on average. In 11 random cases, a search twice as wide and from another seed changed none by over 0.03 eV (3%). On nine bindings in Al, Cu, Mo and W, eight of them in smaller cells, r²SCAN in VASP differed by 0.012 eV (2%) on average, and by at most 0.035 eV (9%). On 27 in Al, Nb and Ta it differed by 0.029 eV (4%) on average, and most for Fe, whose moments differed too: by 0.12 eV (14%) in Ta, and by 0.23 eV in Nb, where our DFT code found no binding. In 58 tests of r²SCAN, PBEsol and RPBE on small cells, these settings gave forces within 0.5% of those at 600 eV with the default cores.", "binding_energy_eV": {"PBEsol": 0.82, "r²SCAN": 0.76, "RPBE": 0.68}, "agreement": "All find attraction. They span 0.14 eV, or 19% of their mean size.", "by_place": {"about": "PBEsol's binding at each unlike place that it relaxed, on the relaxations' mesh, plus the finer meshes' change of the best place's binding. So the other rows can be 0.1 eV off.", "columns": ["x from the core's middle (Å)", "y", "the clean site's volume (% over the crystal's)", "nearest atoms", "binding (eV)"], "rows": [[2.7, -0.9, -2.1, "11 Rh at 2.36–2.74 Å from the defect's middle", 0.82], [-3.6, -0.9, -2.2, "11 Rh at 2.38–2.74 Å from the defect's middle", 0.82], [-4.9, -0.9, -2.3, "11 Rh at 2.40–2.72 Å from the defect's middle", 0.75], [18.4, -0.3, 0.0, "12 Rh at 2.62–2.65 Å from the defect's middle", 0.01, "between the dislocations"]]}, "structures_in_PBEsol": {"about": "Of the main states. Atoms are given in Å from the middle of the defect, with z along the line, and at the core y normal to {111}. The crystal's nearest neighbours are 2.67 Å apart.", "clean_core": {"atoms_unlike_the_crystal's_by_common_neighbour_analysis_in_4.63_ang_of_line": {"hcp": 10, "other": 8}}, "at_the_core": {"ang_from_the_core's_middle": 2.9, "side": "the extra half-plane's (compressed)", "clean_site's_Voronoi_volume_percent_over_the_crystal's": -2.1, "nearest_atoms": "11 Rh at 2.36–2.74 Å from the defect's middle", "ang_off_its_site": 0.0, "host_atoms_that_moved_over_0.3_bonds": 0, "moment_added_to_the_cell_muB": 0.0, "atoms": ["Rh 2.35 0.05 0.14", "Rh 0.42 2.10 1.14", "Rh -2.44 0.04 -0.06", "Rh 1.19 -0.03 -2.17", "Rh -1.22 0.04 2.20", "Rh -1.24 -2.17 -0.69", "Rh 1.28 -2.19 -0.65", "Rh -1.07 2.19 -1.03", "Rh -1.28 0.01 -2.35", "Rh 0.02 -2.19 1.62", "Rh 1.26 -0.06 2.43", "Rh 1.87 2.25 -1.19", "Rh -2.52 2.22 1.28", "Rh -2.53 -2.19 1.60", "Rh 0.01 -2.21 -2.99", "Rh 2.59 -2.15 1.67"]}, "in_the_perfect_crystal": {"nearest_atoms": "12 Rh at 2.63–2.64 Å from the defect's middle", "ang_off_its_site": 0.0, "host_atoms_that_moved_over_0.3_bonds": 0, "moment_added_to_the_cell_muB": 0.0, "atoms": ["Rh 1.32 0.00 2.28", "Rh -2.63 0.00 0.00", "Rh 2.63 0.00 0.00", "Rh -1.32 2.15 0.76", "Rh 0.00 -2.15 1.52", "Rh 1.32 -2.15 -0.76", "Rh -1.31 0.00 -2.28", "Rh 0.00 2.15 -1.52", "Rh -1.32 0.00 2.28", "Rh 1.32 2.15 0.76", "Rh 1.32 0.00 -2.29", "Rh -1.32 -2.16 -0.76", "Rh 2.66 -2.17 1.53", "Rh -2.66 2.17 -1.54", "Rh -2.66 -2.17 1.54", "Rh 2.66 2.17 -1.54", "Rh 0.00 2.17 3.08", "Rh 0.00 -2.17 -3.08"]}}, "run_times": ["PBEsol relaxation of the host alone in the dipole's cell, with a search for lower electronic states, in our DFT code (744 atoms): 226 s on one H200.", "a search of a defect's sites and shapes, with the learned potential PET-MAD, 2 runs (288 to 744 atoms): 89 to 205 s each on 16 vCPUs (AMD EPYC).", "PBEsol relaxation of the defect in the dipole's cell, with a search for lower electronic states, in our DFT code, 3 runs (743 atoms): 201 to 205 s each on one H200.", "PBEsol relaxation of the defect in the dipole's cell, with a search for lower electronic states, in our DFT code (743 atoms): 218 s on one H100.", "PBEsol single point of the host alone in the dipole's cell, on a finer mesh, in our DFT code (744 atoms): 194 s on one H200.", "PBEsol single point of the defect in the dipole's cell, on a finer mesh, in our DFT code, 4 runs (743 atoms): 116 to 198 s each on one H200.", "PBEsol single point of the defect in the dipole's cell, on a finer mesh, in our DFT code, which lacked memory, which ended unfinished: 3 s on 32 vCPUs (Intel Xeon).", "PBEsol single point of the host alone in the dipole's cell, on a finer mesh, in our DFT code (744 atoms): 136 s on one H100.", "PBEsol single point of the defect in the dipole's cell, on a finer mesh, in our DFT code (743 atoms): 151 s on one H100.", "r²SCAN single point of the defect in the dipole's cell, with a search for lower electronic states, in our DFT code (743 atoms): 368 s on one H200.", "r²SCAN single point of the host alone in the dipole's cell, with a search for lower electronic states, in our DFT code (744 atoms): 344 s on one H200.", "RPBE single point of the defect in the dipole's cell, with a search for lower electronic states, in our DFT code (743 atoms): 215 s on one H200.", "RPBE single point of the host alone in the dipole's cell, with a search for lower electronic states, in our DFT code (744 atoms): 210 s on one H200.", "PBEsol relaxation of the host alone in the perfect supercell, with a search for lower electronic states, in our DFT code (288 atoms): 783 s on 16 vCPUs (AMD EPYC).", "PBEsol relaxation of the defect in the perfect supercell, with a search for lower electronic states, in our DFT code (287 atoms): 791 s on 16 vCPUs (AMD EPYC).", "PBEsol single point of the host alone in the perfect supercell, on a finer mesh, in our DFT code (288 atoms): 35 s on one H200.", "PBEsol single point of the defect in the perfect supercell, on a finer mesh, in our DFT code (287 atoms): 34 s on one H100.", "r²SCAN single point of the defect in the perfect supercell, with a search for lower electronic states, in our DFT code (287 atoms): 2,084 s on 16 vCPUs (AMD EPYC).", "r²SCAN single point of the host alone in the perfect supercell, with a search for lower electronic states, in our DFT code (288 atoms): 1,391 s on 16 vCPUs (AMD EPYC).", "RPBE single point of the defect in the perfect supercell, with a search for lower electronic states, in our DFT code (287 atoms): 1,081 s on 16 vCPUs (AMD EPYC).", "RPBE single point of the host alone in the perfect supercell, with a search for lower electronic states, in our DFT code (288 atoms): 789 s on 16 vCPUs (AMD EPYC)."]}